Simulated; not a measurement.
{"formula": "Li4SiSe4", "space_group": "Cmcm", "property": "effective masses", "method": {"name": "r²SCAN without spin–orbit coupling or phonons, as the bare bands' conductivity masses, averaged over each edge's carriers at 300 K", "program": "The DFT code and BoltzTraP2 26.3.1", "known_error": "In our tests against HSE06 with spin–orbit coupling, r²SCAN's mean masses were 8% off for the electrons of 12 semiconductors and 13% off for the holes of nine, which were mostly too light."}, "notes": ["A carrier's mass is the harmonic mean over directions.", "The distance to the next band is the least at one k-point, among the states within 0.1 eV of the edge.", "Coordinates of k are in the reciprocal axes of the conventional cell.", "The remaining notes are on the crystal's structure and ground state.", "The gap in r²SCAN is typically 20 to 30% too narrow, by our tests."], "structure": {"cell": {"a": 9.885, "b": 9.595, "c": 8.09}, "sites": [["Li", "8e", 0.1681, 0, 0], ["Li", "8g", 0.1547, 0.2681, 0.25], ["Si", "4c", 0, 0.6625, 0.25], ["Se", "8f", 0, 0.2029, 0.5165], ["Se", "8g", 0.193, 0.5346, 0.25]], "relaxed_in": "r²SCAN", "starting_structure": "a guess, made by putting other elements into a known structure and scaling its cell"}, "values": {"electron_mass_mₑ": 0.61, "electron_masses_by_direction_mₑ": {"along c": 0.38, "along a": 0.5, "along b": 3.5}, "electron_density_of_states_mass_mₑ": 1.0, "effective_density_of_conduction_states_at_300_K_per_cm3": 2.7e+19, "conduction_bottom_at": "zone-boundary point k = (1, 0, 0)", "distance_to_the_next_conduction_band_eV": 0.73, "hole_mass_mₑ": 1.0, "hole_masses_by_direction_mₑ": {"along a": 0.8, "along c": 1.1, "along b": 1.3}, "hole_density_of_states_mass_mₑ": 1.3, "effective_density_of_valence_states_at_300_K_per_cm3": 3.8e+19, "valence_top_at": "Γ", "distance_to_the_next_valence_band_eV": 0.11}, "ground_state": {"method": "r²SCAN", "program": "dft", "energy_above_hull_meV_per_atom": 45, "magnetic_order": "none"}, "notes_on_the_results": {"notes": ["The remaining notes are on the crystal's structure and ground state.", "The crystal lies 45 meV per atom above another structure of this formula, one from our own calculations in space group P4_2/nmc."]}, "run_times": {"this_property": ["r²SCAN single point with band energies, 6 runs (18 atoms, 32 k-points): from 8 s (bands at 34 k-points) to 34 s (bands at 203 k-points) on 16 vCPUs (Intel Xeon), summing to 2.4 min.", "r²SCAN single point with band energies (18 atoms, 32 k-points, bands at 1 k-point): 10 s on 4 vCPUs (Intel Xeon).", "BoltzTraP2, band interpolation and Boltzmann transport (18 atoms, 6 bands, 581 irreducible k-points): 11 s on 4 vCPUs (AMD EPYC).", "Together these used 40 vCPU-minutes."]}}